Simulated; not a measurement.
{"material": "Fm-3m Ca(100) on P-4m2 CdZnTe₂(001) [zincblende (100)]", "family": "metals on semiconductors and insulators", "design": {"substrate": "CdZnTe2", "film": "Ca", "fit": 1}, "method": "Our DFT code. r²SCAN+rVV10 with PAW at 480 eV and a dipole correction, on two stoichiometric slabs that meet at one interface, in vacuum. A metal's slab is about 12 Å thick, and another's about 18 to 22 Å, or less in the densest crystals. The learned potential PET-MAD, with D3, thins the strained film, relaxes each slab's far face, and searches the placings of a few stored endings. It moves a magnetic metal, and some other magnets, only as a whole, and those thin as a usual metal does. For up to three pairs of endings, DFT then relaxes up to 6 Å on each side of the interface, with the rest of the film rigid, and the same atoms of each slab alone. The values are those of the pair with the highest work of separation less the cost of its two cuts, which is the potential's less what the bare slabs gain in DFT. Band edges are the unstrained bulk crystals' in HSE06, plus spin–orbit shifts from r²SCAN in VASP where an element is as heavy as Cu (in a magnet, only with Se, Br, Te or I). They are lined up by the atoms' potentials in each slab's middle, and followed to the interface along any field there. Where a metal's carriers enter r²SCAN's own bands, they are read just behind the relaxed atoms. The crystals were relaxed once beforehand in VASP's r²SCAN+rVV10, and PET-MAD ranked their faces.", "check_against_measurements": {"summary": "The barriers were compared with published measurements on 249 pairs, whatever face was measured and with a pair's two barriers related by its measured gap, and were 0.45 eV off for electrons and 0.53 for holes (root mean square), with the largest misses on wide gaps. Their differences between two substrates under one metal beat predicting none, though for electrons only narrowly without the gaps of over 5 eV, but those between two metals on one substrate didn't: they were 0.44 eV off against 0.38, though 70% of those measured at 0.2 eV or more had the right sign. The works were compared with those of 62 pairs, mostly from liquid drops on ceramics or glass and then raised by 28% (the median by which the solid metals' calculated surface energies exceed their liquids' measured surface tensions), and were 0.76 J/m² too high on average, most of all on nitrides, SiC and diamond, and their differences were worse than predicting none (1.04 against 0.54 J/m²). The dipole is unchecked. Where two metals' barriers were calculated to differ by 0.65 eV or more, the measured difference was typically a third of that, so a ranking of metals is the calculation's, and may not hold in real contacts. The 25 electron barriers that were calculated at 0.6 eV or less, with 1.5 eV or more for holes, were 0.5 eV too low on average. About a fifth of the library was added after this comparison: most of its magnets, ordered alloys and semimetals, every crystal of over 24 atoms, and those with Pr, Nd or a noble gas. Eleven electron barriers with those metals, seven of them Cr's, were then 0.77 eV off, or 0.43 without Cr on BN, which was 2.2 eV too low. Three more were stopped unfinished.", "properties": {"electron barrier": {"bar": "missed, with an error in a change of substrate of 0.63 eV, against a bar of 0.40 and 1.31 for predicting no change", "least_change_taken_as_resolved": "0.65 eV"}, "hole barrier": {"bar": "missed, with an error in a change of substrate of 0.80 eV, against a bar of 0.40 and 1.71 for predicting no change", "least_change_taken_as_resolved": "0.8 eV"}}, "failed": {"a barrier's change between two metals on one substrate": "an error of 0.44 eV, against a bar of 0.40 and 0.38 for predicting no change", "work of separation": "an error in a change of 1.04 J/m², against a bar of 0.45 and 0.54 for predicting no change"}}, "known_limit": "Against measurements of liquid metals on crystals with a gap, this method's works of separation did worse than predicting no change. They are those of ideal, clean faces, and can be many times the measured ones, above all on diamond, SiC and nitrides.", "no_result": "In the learned potential PET-MAD the two crystals' atoms mix at once, so the search found no abrupt interface.", "run_times": ["HSE06 band edges of a bulk crystal in our DFT code (4 atoms): 8 s on 16 vCPUs (AMD EPYC).", "r²SCAN+rVV10 potentials and edges of a bulk crystal in our DFT code (4 atoms): 5 s on 16 vCPUs (AMD EPYC)."]}